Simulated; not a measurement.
{"series": "Paramagnetic pairs with a vacancy of Ga in zinc-blende GaP, at the charge +1", "what_changes": "its partner (a small v is a vacancy)", "about": "These values are gathered from the members' own records, and the series may have further members that aren't given here. A pair of members is compared in the methods that have both. The methods disagree on it if two put it in opposite orders, each by more than any stated margin, and it's otherwise too close to tell if one is within that margin. Signs are counted likewise. A percentage is null where the mean size is within the margin. Agreement between methods doesn't show that they're right.", "quantities": [{"quantity": "the principal hyperfine coupling of ⁶⁹Ga, for the shell and along the axis where it's largest in HSE06, in MHz", "methods_and_checks": ["These are calculated by DFT in VASP, in HSE06, a dielectric-dependent PBE0, r²SCAN and PBEsol, all at HSE06's static structure, with no spin–orbit coupling. Even in the hybrids, a small isotropic part can be off by tens of per cent or more for that reason, as each record's tests on radicals show. Each cell has one k-point. For the same spin density a coupling goes as 1/S. Against measured couplings, HSE06's median error in size was 7% for nuclei other than transition-metal guests' own, which passed our check, and 39% for those, which missed it: d³ and d⁵ ions were too small, and the d⁷ and d⁸ ions of Co, Ni and Cu too large."], "members": [{"member": "Si_Ga, S = 3/2", "note": "another state is close. In PBEsol this coupling differs between the one k-point and a mesh by 23% of the larger.", "HSE06": -20.5, "DD-PBE0": -17.3, "r²SCAN": -17.5, "PBEsol": -11.6}, {"member": "Te_P, S = 3/2", "note": "another state is close. In PBEsol this coupling differs between the one k-point and a mesh by 12% of the larger.", "HSE06": -22.6, "DD-PBE0": -19.9, "r²SCAN": -19.7, "PBEsol": -15.0}, {"member": "v_P, S = 1/2", "HSE06": -56.0, "DD-PBE0": -46.5, "r²SCAN": -48.0, "PBEsol": -33.0}], "agreement": {"margin": 1.0, "all methods": {"on_each_member's_sign": {"agree": 3, "disagree": 0}, "on_each_pair's_order": {"agree": 3, "disagree": 0}}, "DD-PBE0 against HSE06": {"on_each_member's_sign": {"agree": 3, "disagree": 0}, "on_each_pair's_order": {"agree": 3, "disagree": 0}, "mean_difference": 5.13, "mean_absolute_difference_as_percent_of_the_mean_size": 15.5, "mean_absolute_difference_in_changes_between_members_as_percent_of_their_mean_size": 19.2}, "r²SCAN against HSE06": {"on_each_member's_sign": {"agree": 3, "disagree": 0}, "on_each_pair's_order": {"agree": 3, "disagree": 0}, "mean_difference": 4.63, "mean_absolute_difference_as_percent_of_the_mean_size": 14.0, "mean_absolute_difference_in_changes_between_members_as_percent_of_their_mean_size": 14.4}, "PBEsol against HSE06": {"on_each_member's_sign": {"agree": 3, "disagree": 0}, "on_each_pair's_order": {"agree": 3, "disagree": 0}, "mean_difference": 13.2, "mean_absolute_difference_as_percent_of_the_mean_size": 39.9, "mean_absolute_difference_in_changes_between_members_as_percent_of_their_mean_size": 43.4}}}, {"quantity": "the principal hyperfine coupling of ³¹P, for the shell and along the axis where it's largest in HSE06, in MHz", "methods_and_checks": ["These are calculated by DFT in VASP, in HSE06, a dielectric-dependent PBE0, r²SCAN and PBEsol, all at HSE06's static structure, with no spin–orbit coupling. Even in the hybrids, a small isotropic part can be off by tens of per cent or more for that reason, as each record's tests on radicals show. Each cell has one k-point. For the same spin density a coupling goes as 1/S. Against measured couplings, HSE06's median error in size was 7% for nuclei other than transition-metal guests' own, which passed our check, and 39% for those, which missed it: d³ and d⁵ ions were too small, and the d⁷ and d⁸ ions of Co, Ni and Cu too large."], "members": [{"member": "Si_Ga, S = 3/2", "note": "another state is close", "HSE06": 270.0, "DD-PBE0": 236.0, "r²SCAN": 279.0, "PBEsol": 208.0}, {"member": "Te_P, S = 3/2", "note": "another state is close", "HSE06": 253.0, "DD-PBE0": 219.0, "r²SCAN": 265.0, "PBEsol": 191.0}, {"member": "v_P, S = 1/2", "HSE06": 866.0, "DD-PBE0": 749.0, "r²SCAN": 869.0, "PBEsol": 649.0}], "agreement": {"margin": 1.0, "all methods": {"on_each_member's_sign": {"agree": 3, "disagree": 0}, "on_each_pair's_order": {"agree": 3, "disagree": 0}}, "DD-PBE0 against HSE06": {"on_each_member's_sign": {"agree": 3, "disagree": 0}, "on_each_pair's_order": {"agree": 3, "disagree": 0}, "mean_difference": -61.7, "mean_absolute_difference_as_percent_of_the_mean_size": 13.3, "mean_absolute_difference_in_changes_between_members_as_percent_of_their_mean_size": 13.5}, "r²SCAN against HSE06": {"on_each_member's_sign": {"agree": 3, "disagree": 0}, "on_each_pair's_order": {"agree": 3, "disagree": 0}, "mean_difference": 8.0, "mean_absolute_difference_as_percent_of_the_mean_size": 1.7, "mean_absolute_difference_in_changes_between_members_as_percent_of_their_mean_size": 1.5}, "PBEsol against HSE06": {"on_each_member's_sign": {"agree": 3, "disagree": 0}, "on_each_pair's_order": {"agree": 3, "disagree": 0}, "mean_difference": -114.0, "mean_absolute_difference_as_percent_of_the_mean_size": 24.6, "mean_absolute_difference_in_changes_between_members_as_percent_of_their_mean_size": 25.3}}}]}